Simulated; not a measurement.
{"series": "Pairs of Al on a site of Zr with a defect on a site of Zr in monoclinic ZrO2, at the charge -1", "what_changes": "the partner", "about": "These values are gathered from the members' own records, and the series may have further members that aren't given here. A pair of members is compared in the methods that have both. The methods disagree on it if two put it in opposite orders, each by more than any stated margin, and it's otherwise too close to tell if one is within that margin. Signs are counted likewise. A percentage is null where the mean size is within the margin. Agreement between methods doesn't show that they're right.", "quantities": [{"quantity": "the relaxation volume with the Fermi level tied to the valence band's edge, in Å³", "methods_and_checks": ["Plane-wave PAW DFT, from supercells' stresses, with each method on its own lattice. Against measurements, and as a share of their mean size, HSE06 missed the volumes of 12 dopants in Si, Ge, GaAs and diamond by 20% on average, the pressure shifts of 16 levels in Si, Ge, GaAs and InP by 19%, and the traceless dipoles of 6 defects in Si and diamond by 26%, with every clear sign right. Most of those levels' shifts are largely the band's own. No other host was checked, and so no oxide or nitride."], "members": [{"member": "Ge on a site of Zr", "HSE06": -5.9, "DD-r²SCAN": -3.4, "r²SCAN": -3.3}, {"member": "Si on a site of Zr", "HSE06": -5.2, "DD-r²SCAN": -3.3, "r²SCAN": -3.3}, {"member": "Ta on a site of Zr", "HSE06": -7.4, "DD-r²SCAN": -5.3, "r²SCAN": -5.9}], "agreement": {"margin": 0.7, "all methods": {"on_each_member's_sign": {"agree": 3, "disagree": 0}, "on_each_pair's_order": {"agree": 2, "disagree": 0, "too_close_to_tell": 1}}, "DD-r²SCAN against HSE06": {"on_each_member's_sign": {"agree": 3, "disagree": 0}, "on_each_pair's_order": {"agree": 2, "disagree": 0, "too_close_to_tell": 1}, "mean_difference": 2.17, "mean_absolute_difference_as_percent_of_the_mean_size": 35.1, "mean_absolute_difference_in_changes_between_members_as_percent_of_their_mean_size": 27.3}, "r²SCAN against HSE06": {"on_each_member's_sign": {"agree": 3, "disagree": 0}, "on_each_pair's_order": {"agree": 2, "disagree": 0, "too_close_to_tell": 1}, "mean_difference": 2.0, "mean_absolute_difference_as_percent_of_the_mean_size": 32.4, "mean_absolute_difference_in_changes_between_members_as_percent_of_their_mean_size": 50.0}}}]}